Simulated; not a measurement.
{"subject": "Diffusion of O along the Σ11 (113)[1-10] symmetric tilt boundary of Al (fcc)", "series": ["Solutes and the host's own atoms diffusing along the Σ11 (113)[1-10] symmetric tilt boundary of Al (fcc), in which the moving element changes", "Diffusion of O along grain boundaries of Al (fcc), in which the boundary changes", "Diffusion of O along the Σ11 (113)[1-10] symmetric tilt boundary of metals, in which the host changes"], "method": "Plane-wave PAW r²SCAN, at a cutoff of 540 eV, with no spin–orbit coupling, zero-point energy, tunnelling or entropy. The periodic cell has 154 sites and one defect, 9.4 Å from its images. Its size is fixed, as are the atoms at its second boundary, 13.4 Å away. The perfect crystal's cell has 108 sites, and meshes that are about as dense. A learned potential proposed the defect's forms and the hops between them, some of several atoms at once, within about 4.5 Å of the boundary. An optimiser of ours then relaxed on r²SCAN's forces the forms that might be lowest, and the forms and saddles of the lowest routes, aiming at 0.03 eV/Å, on 4 k-points and with a Gaussian smearing of 0.25 eV. Those runs had no spin. Hops in which atoms pass from site to site in a ring round the cell were left out. Each relaxed hop was traced from end to end, in steps that move no atom by more than about 1 Å, so a short one may have no points but its ends and its top. No frequencies were calculated. Each energy is a single point on 24 k-points, with a search for lower electronic states, extrapolated from a smearing of 0.15 eV. There the program solves a few k-points and interpolates to the rest, and the search's trials take a coarser mesh. The other methods are such single points on r²SCAN's deciding structures, on 24 k-points, scaled to their own volume of Al: PBEsol (510 eV, lengths × 1.0048) and RPBE (510 eV, lengths × 1.0177). Lengths, charges and moments are r²SCAN's. A route is a chain of hops that carries O on without end, at least partly along the named direction, and its migration barrier is its highest point over that defect's lowest form. Each activation energy counts from the lowest state in its own cell, so where the boundary binds the mover it can have a higher one than the crystal and still carry more. An activation energy adds the cost of forming that defect from the lowest state of O in the same cell, with the host's atoms taken from or given to the perfect crystal. O was made to travel only as an interstitial.", "known_errors": "In random cases without a gap, a second search, twice as hard and on another potential, changed the easiest direction's value by 0.03 eV on average (2% of the mean value), and by over 0.1 eV in 4 of 32, and the other direction's by 0.02 eV on average (1% of the mean value), and by over 0.1 eV in 3 of 32. In tests, mostly of metals' grain boundaries, a new search in a cell of about twice the area changed the easiest direction's value by 0.15 eV on average (8% of the mean value), and by over 0.1 eV in 7 of 12, and the other direction's by 0.13 eV on average (6% of the mean value), and by over 0.1 eV in 3 of 11. One ordered boundary or interface at 0 K isn't a real one, which is more disordered and has many routes.", "lab_check": "This sort missed its lab check, of activation energies in metals. Differences between guests in one metal were off by 0.41 eV, or 148% of their measured size. Differences between metals' self-diffusion were off by 0.50 eV, or 54% of their measured size. Most guests' measurements are of the triple product, which includes segregation, and were compared with the route's top over the guest in the perfect crystal. The median of three of our higher-energy boundaries stood for a polycrystal. Each was taken in its easiest direction, though a real polycrystal needs the harder ones too.", "clean_boundary": {"method": "r²SCAN", "crystal": "fcc", "sigma": 11, "disorientation_deg": 50.48, "energy_J_m2": 0.238, "excess_volume_A": 0.19, "work_of_separation_J_m2": 1.95, "roomiest_hole_radius_A": 2.15, "roomiest_hole_radius_in_the_bulk_A": 2.0, "repeat_in_coincidence_cells": 1, "found_by": "A search of 2,033 trials on interatomic potentials, ranked by the learned PET-MAD, varied the grains' slide, the boundary's number of atoms and its repeat, at the crystal's composition. r²SCAN relaxed the lowest candidates, and this is the lowest of those that ended soundly, or the simplest that ties with it."}, "in_the_perfect_crystal": [{"defect": "O on a site", "searched": {"PET-MAD": {"starts": 5, "forms": 1}, "r²SCAN": {"forms": 1}}, "forms": [{"form": "A", "O": {"neighbours_A": {"Al": [1.79, 1.8, 1.8]}, "next_atom_beyond_those_A": 3.31, "Voronoi_volume_A3": 13.9, "from_the_nearest_Al_site_A": 1.72}, "over_the_lowest_form_eV": {"r²SCAN": 0.0}}], "lowest_form_over_the_lowest_state_of_O_here_eV": {"r²SCAN": 0.62, "PBEsol": 0.69, "RPBE": 0.5}}, {"defect": "O as an interstitial", "searched": {"PET-MAD": {"starts": 19, "forms": 1, "paths": 5}, "r²SCAN": {"forms": 1, "paths": 1}}, "forms": [{"form": "A", "O": {"neighbours_A": {"Al": [1.86, 1.86, 1.86, 1.87]}, "next_atom_beyond_those_A": 3.32, "Voronoi_volume_A3": 10.1}, "over_the_lowest_form_eV": {"r²SCAN": 0.0}}], "lowest_form_over_the_lowest_state_of_O_here_eV": {"r²SCAN": 0.0, "PBEsol": 0.0, "RPBE": 0.0}, "main_hops": [{"hop": 1, "between_forms": ["A", "A"], "atoms_that_move_A": [["O", 2.0]], "O_at_the_top": {"neighbours_A": {"Al": [1.8, 1.8, 2.08, 2.08]}, "next_atom_beyond_those_A": 2.84, "Voronoi_volume_A3": 9.9}, "top_over_its_two_ends_eV": {"r²SCAN": [1.24, 1.24]}, "top_over_the_lowest_form_eV": {"r²SCAN": 1.24}}], "lowest_route_in_any_direction": {"hops_in_a_repeat": 2, "repeat_A": 2.83, "highest_hop": 1, "migration_barrier_eV": {"r²SCAN": 1.24, "PBEsol": 1.04, "RPBE": 1.01}}}], "at_the_boundary": [{"defect": "O on a site", "searched": {"PET-MAD": {"starts": 20, "forms": 5}, "r²SCAN": {"forms": 4}}, "forms": [{"form": "A", "O": {"height_A": 1.41, "neighbours_A": {"Al": [1.8, 1.82, 1.82]}, "next_atom_beyond_those_A": 3.24, "Voronoi_volume_A3": 14.4, "from_the_nearest_Al_site_A": 1.63}, "over_the_lowest_form_eV": {"r²SCAN": 0.0}}], "lowest_form_over_the_lowest_state_of_O_here_eV": {"r²SCAN": 0.55, "PBEsol": 0.68, "RPBE": 0.5}}, {"defect": "O as an interstitial", "searched": {"PET-MAD": {"starts": 62, "forms": 12, "paths": 244}, "r²SCAN": {"forms": 11, "paths": 18, "further_tops_looked_at": 16}}, "forms": [{"form": "A", "O": {"height_A": 2.1, "neighbours_A": {"Al": [1.86, 1.86, 1.88, 1.89]}, "next_atom_beyond_those_A": 3.3, "Voronoi_volume_A3": 10.4}, "over_the_lowest_form_eV": {"r²SCAN": 0.0}}, {"form": "B", "O": {"height_A": 3.37, "neighbours_A": {"Al": [1.87, 1.87, 1.87, 1.87]}, "next_atom_beyond_those_A": 3.29, "Voronoi_volume_A3": 10.2}, "over_the_lowest_form_eV": {"r²SCAN": 0.09}}, {"form": "C", "O": {"height_A": 1.42, "neighbours_A": {"Al": [1.87, 1.87, 1.9, 1.9]}, "next_atom_beyond_those_A": 3.32, "Voronoi_volume_A3": 10.7}, "over_the_lowest_form_eV": {"r²SCAN": 0.11}}, {"form": "D", "O": {"height_A": 0.9, "neighbours_A": {"Al": [1.87, 1.88, 1.88, 1.91]}, "next_atom_beyond_those_A": 3.0, "Voronoi_volume_A3": 10.3}, "over_the_lowest_form_eV": {"r²SCAN": 0.15}}, {"form": "E", "O": {"height_A": 0.0, "neighbours_A": {"Al": [1.89, 1.9, 1.92, 1.92]}, "next_atom_beyond_those_A": 2.98, "Voronoi_volume_A3": 10.3, "Bader_charge_e": -1.96}, "over_the_lowest_form_eV": {"r²SCAN": 0.46}}, {"form": "F", "O": {"height_A": 0.01, "neighbours_A": {"Al": [1.9, 2.03, 2.04, 2.04, 2.07]}, "next_atom_beyond_those_A": 3.3, "Voronoi_volume_A3": 10.1}, "over_the_lowest_form_eV": {"r²SCAN": 0.55}}], "lowest_form_over_the_lowest_state_of_O_here_eV": {"r²SCAN": 0.0, "PBEsol": 0.0, "RPBE": 0.0}, "main_hops": [{"hop": 1, "between_forms": ["E", "F"], "atoms_that_move_A": [["O", 1.59]], "O_at_the_top": {"height_A": 0.0, "neighbours_A": {"Al": [1.81, 1.81, 1.83]}, "next_atom_beyond_those_A": 2.55, "Voronoi_volume_A3": 11.0}, "top_over_its_two_ends_eV": {"r²SCAN": [0.29, 0.2]}, "top_over_the_lowest_form_eV": {"r²SCAN": 0.75}}, {"hop": 2, "between_forms": ["D", "C"], "atoms_that_move_A": [["O", 1.93]], "O_at_the_top": {"height_A": 0.93, "neighbours_A": {"Al": [1.83, 1.85, 1.97, 2.08]}, "next_atom_beyond_those_A": 2.87, "Voronoi_volume_A3": 10.4}, "top_over_its_two_ends_eV": {"r²SCAN": [0.69, 0.72]}, "top_over_the_lowest_form_eV": {"r²SCAN": 0.84}}, {"hop": 3, "between_forms": ["A", "C"], "atoms_that_move_A": [["O", 2.01]], "O_at_the_top": {"height_A": 1.3, "neighbours_A": {"Al": [1.83, 1.83, 1.98, 2.1]}, "next_atom_beyond_those_A": 2.85, "Voronoi_volume_A3": 10.4, "Bader_charge_e": -1.95}, "top_over_its_two_ends_eV": {"r²SCAN": [1.03, 0.92]}, "top_over_the_lowest_form_eV": {"r²SCAN": 1.03}}, {"hop": 4, "between_forms": ["A", "F"], "atoms_that_move_A": [["O", 2.29]], "O_at_the_top": {"height_A": 1.38, "neighbours_A": {"Al": [1.81, 1.82, 1.97, 2.25]}, "next_atom_beyond_those_A": 2.78, "Voronoi_volume_A3": 10.4}, "top_over_its_two_ends_eV": {"r²SCAN": [1.06, 0.51]}, "top_over_the_lowest_form_eV": {"r²SCAN": 1.06}}], "lowest_route_along_[1-10]": {"hops_in_a_repeat": 2, "repeat_A": {"[1-10]": 2.82, "[33-2]": 0.0}, "highest_hop": 1, "migration_barrier_eV": {"r²SCAN": 0.75, "PBEsol": 0.69, "RPBE": 0.64}}, "lowest_route_along_[33-2]": {"hops_in_a_repeat": 5, "repeat_A": {"[1-10]": 4.24, "[33-2]": 4.68}, "highest_hop": 4, "migration_barrier_eV": {"r²SCAN": 1.06, "PBEsol": 0.88, "RPBE": 0.86}}}], "result": {"in the perfect crystal": {"carried_in_r²SCAN_by": "O as an interstitial", "activation_energy_eV": {"r²SCAN": 1.24, "PBEsol": 1.04, "RPBE": 1.01}}, "along [1-10]": {"carried_in_r²SCAN_by": "O as an interstitial", "activation_energy_eV": {"r²SCAN": 0.75, "PBEsol": 0.69, "RPBE": 0.64}}, "along [33-2]": {"carried_in_r²SCAN_by": "O as an interstitial", "activation_energy_eV": {"r²SCAN": 1.06, "PBEsol": 0.88, "RPBE": 0.86}}, "segregation_energy_eV_negative_if_bound": {"r²SCAN": -0.11, "PBEsol": -0.08, "RPBE": -0.09}, "easiest_top_over_the_lowest_state_in_the_perfect_crystal_eV": {"r²SCAN": 0.64, "PBEsol": 0.61, "RPBE": 0.55}, "easiest_direction_less_the_perfect_crystal_eV": {"r²SCAN": -0.49, "PBEsol": -0.35, "RPBE": -0.37}, "agreement": "The methods agree on the sign. In r²SCAN, PBEsol and RPBE the activation energy is lower along the boundary. They span 0.14 eV, or 29% of the largest.", "with_the_segregation_energy_counted": {"about": "That difference plus the segregation energy is the change in the activation energy of the flux of O, while it's dilute and in equilibrium with the perfect crystal. A strongly bound one soon fills its sites, and then gains less.", "easiest_direction_less_the_perfect_crystal_eV": {"r²SCAN": -0.6, "PBEsol": -0.43, "RPBE": -0.46}, "agreement": "The methods agree on the sign. In r²SCAN, PBEsol and RPBE that flux has a lower activation energy along the boundary. They span 0.17 eV, or 28% of the largest."}, "log10_rates": {"about": "The common logarithm of (kT/h) exp(−E/kT), per second, with that activation energy as E. The prefactor is assumed, and entropies and correlation are left out, so it may be off by a few powers of ten.", "at_100_C": {"easiest direction": {"r²SCAN": 2.8, "PBEsol": 3.6, "RPBE": 4.2, "spread": 1.4}, "perfect crystal": {"r²SCAN": -3.9, "PBEsol": -1.2, "RPBE": -0.8, "spread": 3.1}}, "at_400_C": {"easiest direction": {"r²SCAN": 7.5, "PBEsol": 8.0, "RPBE": 8.4, "spread": 0.9}, "perfect crystal": {"r²SCAN": 3.9, "PBEsol": 5.4, "RPBE": 5.6, "spread": 1.7}}}}, "structures": {"of": "O as an interstitial, at the boundary, relaxed in r²SCAN", "cell_A": [[9.8863, 4.6841, 0.0], [0.0, 9.3683, 0.0], [0.0, 0.0, 26.8784]], "boundary_at_z_A": 13.44, "symbols": "Al Al Al Al Al Al Al Al Al Al Al Al Al Al Al Al Al Al Al Al Al Al Al Al Al Al Al Al Al Al Al Al Al Al Al Al Al Al Al Al Al Al Al Al Al Al Al Al Al Al Al Al Al Al Al Al Al Al Al Al Al Al Al Al Al Al Al Al Al Al Al Al Al Al Al Al Al Al Al Al Al Al Al Al Al Al Al Al Al Al Al Al Al Al Al Al Al Al Al Al Al Al Al Al Al Al Al Al Al Al Al Al Al Al Al Al Al Al Al Al Al Al Al Al Al Al Al Al Al Al Al Al Al Al Al Al Al Al Al Al Al Al Al Al Al Al Al Al Al Al Al Al Al Al O", "lowest_form_A": [[2.12, 2.37, 0.0], [0.71, 0.22, 1.34], [0.71, 0.22, 25.54], [3.53, 7.05, 0.0], [2.12, 4.9, 1.34], [2.12, 4.9, 25.54], [4.94, 11.73, 0.0], [3.53, 9.59, 1.34], [3.53, 9.59, 25.54], [6.36, 7.05, 0.0], [4.94, 4.9, 1.34], [4.94, 4.9, 25.54], [7.77, 11.73, 0.0], [6.36, 9.59, 1.34], [6.36, 9.59, 25.54], [9.18, 7.05, 0.0], [7.77, 4.9, 1.34], [7.77, 4.9, 25.54], [10.59, 11.73, 0.0], [9.18, 9.59, 1.34], [9.18, 9.59, 25.54], [3.53, 2.77, 2.46], [2.12, 0.64, 3.71], [2.12, 3.2, 4.89], [0.71, 1.07, 6.12], [3.53, 3.62, 7.3], [2.12, 1.49, 8.53], [2.12, 4.04, 9.71], [0.71, 1.91, 10.95], [3.52, 4.46, 12.09], [2.12, 2.32, 13.41], [3.56, 4.48, 14.76], [0.72, 1.92, 15.9], [2.14, 4.05, 17.16], [2.13, 1.5, 18.34], [3.54, 3.62, 19.57], [0.71, 1.07, 20.76], [2.12, 3.2, 21.98], [2.12, 0.65, 23.16], [3.53, 2.77, 24.42], [4.94, 7.45, 2.46], [3.53, 5.33, 3.71], [3.53, 7.88, 4.89], [2.12, 5.75, 6.12], [4.94, 8.3, 7.3], [3.53, 6.17, 8.52], [3.53, 8.72, 9.7], [2.11, 6.59, 10.95], [4.96, 9.15, 12.08], [3.52, 6.98, 13.41], [4.78, 9.13, 14.69], [2.12, 6.6, 15.9], [3.52, 8.72, 17.17], [3.53, 6.18, 18.35], [4.94, 8.3, 19.58], [2.12, 5.75, 20.76], [3.53, 7.88, 21.99], [3.53, 5.33, 23.16], [4.94, 7.45, 24.41], [6.35, 12.14, 2.46], [4.94, 10.01, 3.71], [4.94, 12.56, 4.89], [3.53, 10.43, 6.12], [6.35, 12.99, 7.3], [4.94, 10.86, 8.52], [4.94, 13.4, 9.71], [3.53, 11.28, 10.95], [6.35, 13.83, 12.08], [4.94, 11.72, 13.41], [6.37, 13.87, 14.75], [3.52, 11.31, 15.9], [4.95, 13.44, 17.16], [4.95, 10.87, 18.34], [6.36, 12.99, 19.57], [3.54, 10.44, 20.75], [4.95, 12.56, 21.98], [4.94, 10.02, 23.16], [6.36, 12.14, 24.42], [7.77, 7.46, 2.46], [6.36, 5.33, 3.71], [6.36, 7.88, 4.89], [4.94, 5.75, 6.12], [7.76, 8.3, 7.3], [6.35, 6.17, 8.53], [6.36, 8.72, 9.7], [4.94, 6.6, 10.96], [7.75, 9.15, 12.08], [6.36, 6.97, 13.4], [7.96, 9.12, 14.69], [4.94, 6.6, 15.91], [6.36, 8.69, 17.22], [6.36, 6.18, 18.35], [7.78, 8.3, 19.58], [4.95, 5.75, 20.76], [6.36, 7.88, 21.99], [6.36, 5.33, 23.16], [7.77, 7.45, 24.41], [9.18, 12.14, 2.46], [7.77, 10.01, 3.71], [7.77, 12.56, 4.89], [6.36, 10.43, 6.12], [9.18, 12.98, 7.3], [7.77, 10.85, 8.52], [7.77, 13.4, 9.71], [6.36, 11.28, 10.95], [9.19, 13.83, 12.08], [7.79, 11.72, 13.41], [9.18, 13.85, 14.76], [6.36, 11.41, 15.9], [7.78, 13.44, 17.16], [7.78, 10.87, 18.34], [9.18, 12.99, 19.57], [6.36, 10.44, 20.76], [7.77, 12.56, 21.98], [7.77, 10.02, 23.16], [9.18, 12.14, 24.42], [10.59, 7.45, 2.46], [9.18, 5.33, 3.71], [9.18, 7.88, 4.89], [7.77, 5.75, 6.12], [10.59, 8.3, 7.3], [9.18, 6.17, 8.52], [9.18, 8.72, 9.7], [7.78, 6.6, 10.96], [10.58, 9.14, 12.09], [9.2, 6.97, 13.41], [10.68, 9.15, 14.76], [7.79, 6.6, 15.9], [9.21, 8.72, 17.16], [9.2, 6.18, 18.35], [10.6, 8.31, 19.57], [7.77, 5.75, 20.76], [9.19, 7.88, 21.99], [9.18, 5.33, 23.16], [10.6, 7.45, 24.42], [12.0, 12.14, 2.46], [10.59, 10.01, 3.71], [10.59, 12.56, 4.89], [9.18, 10.43, 6.12], [12.0, 12.98, 7.3], [10.59, 10.86, 8.52], [10.6, 13.4, 9.71], [9.18, 11.28, 10.95], [12.02, 13.83, 12.1], [10.6, 11.68, 13.41], [11.94, 13.83, 14.76], [9.22, 11.31, 15.89], [10.59, 13.42, 17.17], [10.6, 10.87, 18.34], [12.01, 12.99, 19.57], [9.19, 10.44, 20.76], [10.6, 12.56, 21.99], [10.59, 10.02, 23.16], [12.0, 12.14, 24.42], [6.37, 9.56, 15.54]], "top_of_the_easiest_route_A": [[2.12, 2.37, 0.0], [0.71, 0.22, 1.34], [0.71, 0.22, 25.54], [3.53, 7.05, 0.0], [2.12, 4.9, 1.34], [2.12, 4.9, 25.54], [4.94, 11.73, 0.0], [3.53, 9.59, 1.34], [3.53, 9.59, 25.54], [6.36, 7.05, 0.0], [4.94, 4.9, 1.34], [4.94, 4.9, 25.54], [7.77, 11.73, 0.0], [6.36, 9.59, 1.34], [6.36, 9.59, 25.54], [9.18, 7.05, 0.0], [7.77, 4.9, 1.34], [7.77, 4.9, 25.54], [10.59, 11.73, 0.0], [9.18, 9.59, 1.34], [9.18, 9.59, 25.54], [3.53, 2.77, 2.46], [2.12, 0.65, 3.71], [2.12, 3.19, 4.89], [0.71, 1.06, 6.1], [3.54, 3.62, 7.3], [2.11, 1.48, 8.51], [2.1, 4.03, 9.68], [0.7, 1.92, 10.94], [3.48, 4.54, 11.95], [1.97, 2.2, 13.43], [3.5, 4.54, 14.93], [0.71, 1.93, 15.93], [2.11, 4.02, 17.2], [2.12, 1.49, 18.36], [3.54, 3.62, 19.57], [0.71, 1.06, 20.77], [2.13, 3.19, 21.98], [2.12, 0.64, 23.16], [3.53, 2.77, 24.42], [4.94, 7.46, 2.46], [3.53, 5.33, 3.71], [3.53, 7.88, 4.89], [2.12, 5.75, 6.12], [4.94, 8.3, 7.31], [3.53, 6.16, 8.54], [3.53, 8.7, 9.71], [2.09, 6.62, 10.95], [4.93, 9.13, 12.09], [3.52, 7.06, 13.43], [4.95, 9.13, 14.79], [2.1, 6.62, 15.93], [3.55, 8.71, 17.17], [3.54, 6.16, 18.34], [4.96, 8.3, 19.57], [2.13, 5.75, 20.76], [3.54, 7.87, 21.99], [3.53, 5.33, 23.16], [4.95, 7.45, 24.42], [6.36, 12.14, 2.46], [4.94, 10.02, 3.71], [4.94, 12.56, 4.89], [3.53, 10.44, 6.12], [6.36, 12.99, 7.3], [4.95, 10.86, 8.52], [4.96, 13.4, 9.73], [3.51, 11.23, 10.88], [6.49, 13.88, 12.07], [5.06, 11.51, 13.44], [6.52, 13.89, 14.8], [3.52, 11.23, 15.99], [4.98, 13.4, 17.15], [4.96, 10.86, 18.36], [6.37, 12.99, 19.58], [3.54, 10.44, 20.76], [4.95, 12.57, 21.99], [4.95, 10.01, 23.16], [6.36, 12.14, 24.42], [7.77, 7.46, 2.46], [6.36, 5.33, 3.71], [6.35, 7.88, 4.89], [4.94, 5.75, 6.12], [7.76, 8.3, 7.3], [6.35, 6.17, 8.54], [6.35, 8.73, 9.71], [4.96, 6.59, 10.97], [7.75, 9.16, 12.1], [6.34, 7.0, 13.44], [7.77, 9.16, 14.77], [4.97, 6.6, 15.9], [6.37, 8.74, 17.16], [6.37, 6.17, 18.34], [7.78, 8.31, 19.58], [4.95, 5.75, 20.76], [6.36, 7.88, 21.99], [6.36, 5.33, 23.16], [7.77, 7.45, 24.42], [9.18, 12.14, 2.46], [7.76, 10.02, 3.71], [7.77, 12.57, 4.89], [6.36, 10.44, 6.11], [9.18, 12.99, 7.29], [7.77, 10.86, 8.52], [7.79, 13.41, 9.69], [6.34, 11.31, 10.97], [9.23, 13.84, 12.09], [7.79, 11.72, 13.43], [9.25, 13.84, 14.78], [6.36, 11.31, 15.9], [7.8, 13.41, 17.18], [7.78, 10.86, 18.35], [9.2, 12.99, 19.58], [6.37, 10.43, 20.76], [7.77, 12.56, 21.99], [7.77, 10.01, 23.16], [9.18, 12.13, 24.42], [10.59, 7.45, 2.46], [9.18, 5.33, 3.71], [9.18, 7.88, 4.88], [7.77, 5.75, 6.12], [10.58, 8.3, 7.29], [9.17, 6.18, 8.52], [9.18, 8.74, 9.71], [7.78, 6.63, 10.94], [10.59, 9.14, 12.11], [9.12, 7.0, 13.43], [10.6, 9.14, 14.77], [7.8, 6.63, 15.93], [9.2, 8.74, 17.17], [9.19, 6.18, 18.36], [10.6, 8.3, 19.59], [7.78, 5.75, 20.76], [9.18, 7.88, 21.99], [9.18, 5.33, 23.16], [10.6, 7.45, 24.42], [12.01, 12.14, 2.46], [10.59, 10.01, 3.71], [10.6, 12.57, 4.89], [9.18, 10.44, 6.11], [12.01, 12.98, 7.3], [10.59, 10.86, 8.52], [10.59, 13.41, 9.7], [9.17, 11.28, 10.97], [12.01, 13.81, 12.09], [10.6, 11.68, 13.44], [12.04, 13.81, 14.78], [9.19, 11.29, 15.91], [10.61, 13.41, 17.18], [10.6, 10.86, 18.36], [12.02, 12.98, 19.58], [9.19, 10.44, 20.76], [10.6, 12.56, 21.99], [10.59, 10.01, 23.17], [12.01, 12.13, 24.42], [4.05, 3.68, 13.44]]}, "run_times": ["search for forms and paths on the learned potential PET-MAD, 20 runs (108 to 155 atoms): 2 to 1,818 s each on 8 vCPUs (AMD EPYC, Intel Xeon).", "search for forms and paths on the learned potential PET-MAD (155 atoms): 3,107 s on 16 vCPUs (AMD EPYC).", "force constants on the learned potential PET-MAD, from which DFT's optimiser starts, 17 runs (154 to 155 atoms): 42 to 261 s each on 8 vCPUs (AMD EPYC, Intel Xeon).", "r²SCAN relaxations of forms, paths and saddles in the DFT code, 18 runs (154 to 155 atoms): 9 to 137 s each on one H100.", "r²SCAN single point, with a search for lower electronic states, in the DFT code, 11 runs (154 to 155 atoms): 23 to 41 s each on one H100.", "PBEsol stresses of the perfect crystal, for its lattice, in the DFT code (1 atoms): 4 s on 16 vCPUs (AMD EPYC).", "PBEsol single point, with a search for lower electronic states, in the DFT code, 6 runs (154 to 155 atoms): 18 to 26 s each on one H100.", "RPBE stresses of the perfect crystal, for its lattice, in the DFT code (1 atoms): 4 s on 16 vCPUs (AMD EPYC).", "RPBE single point, with a search for lower electronic states, in the DFT code, 6 runs (154 to 155 atoms): 18 to 24 s each on one H100.", "r²SCAN single point, with a search for lower electronic states, in the DFT code, 2 runs (108 to 154 atoms): 71 to 351 s each on 16 vCPUs (AMD EPYC, AMD EPYC 9755).", "r²SCAN relaxations of forms, paths and saddles in the DFT code, 3 runs (108 to 109 atoms): 75 to 111 s each on 8 vCPUs (AMD EPYC).", "PBEsol single point, with a search for lower electronic states, in the DFT code (108 atoms): 12 s on one H200.", "RPBE single point, with a search for lower electronic states, in the DFT code (108 atoms): 12 s on one H200.", "r²SCAN single point, with a search for lower electronic states, in the DFT code, 3 runs (108 to 109 atoms): 133 to 138 s each on 8 vCPUs (AMD EPYC).", "PBEsol single point, with a search for lower electronic states, in the DFT code, 3 runs (108 to 109 atoms): 65 to 68 s each on 8 vCPUs (AMD EPYC).", "RPBE single point, with a search for lower electronic states, in the DFT code, 3 runs (108 to 109 atoms): 69 to 82 s each on 8 vCPUs (AMD EPYC)."]}